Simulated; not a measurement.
{"film": "amorphous InGaZnO₄ of low density (5.53 g/cm³)", "defect": "one H in an oxygen vacancy", "series": "Single H atoms in oxygen vacancies in amorphous InGaZnO₄ of low density (5.53 g/cm³), from site to site", "method": "Plane-wave PAW DFT in our DFT code, at the one k-point (¼, ¼, ¼) and at the film's own fixed lattice. r²SCAN found the structures, with the middle of a smooth cutoff at 330 eV in the searches and then at 540 eV. HSE06, DD-PBE0 and HISS are single points at those structures, at 510 eV. DD-PBE0 has 1/ε∞ = 0.292 of exact exchange, by the film's calculated ε∞, and HISS is a double range-separated hybrid. An even number of electrons was relaxed without spin, and then tested for a lower magnetic state in r²SCAN, but in the hybrids only at saddles with a narrow gap. \"HSE06, relaxed\" is no single point, but has each structure converged again in HSE06. At each charge DFT relaxed starting structures about the site, and for a full shell that stayed there a learned potential proposed more. The lowest form at the site was taken, which needn't be the lowest in the cell. Where hops were searched, it then settled, step by step, into any lower minimum that it reaches with its electrons kept, either over less than 0.2 eV or, if that minimum is no hop away, by a way no higher than its lowest hop. Values are for the settled form unless they say otherwise. Only forms with the H on metal were searched, and a hydroxyl beside trapped electrons may lie lower. Further electrons count as the defect's if a metal within 4.2 Å of the H has a good share of them, so their trap may be a new bond beside it. Some starts at −1 moved metals or an O by 1 to 3 Å to make room for one, and how fast such a form arises is unknown. The learned potential followed up only the first round of those starts, and only where that gave a new or lower form. A hop moves an O or H by over 1.5 Å to another site, or changes what an H is bonded to. It keeps any trapped electrons at every minimum and saddle on its way, and in r²SCAN has a barrier back of at least 0.15 eV. Its barrier is r²SCAN's highest saddle over the start, with no zero-point energy or correction for images. Where it has several, those within 0.1 eV of that one were tested too, and some lower ones, as where its prefactor is large. Its rate adds the waiting time over any of them that lengthens the wait by a quarter or more in some method. An untested one may still be the slowest. A rate is along that one way, and counts no time in any minimum but the start. A hop's end may fall further. A single hop may be undone, so these aren't the activation energies of diffusion. Climbing-image nudged elastic bands (NEBs) ran towards the likeliest neighbouring minima. A saddle was sought at each hump, and any that converged was relaxed down both sides, until saddles, or NEBs with no hump, joined the two ends, or a few rounds had run. The lowest hops found are given, with each sort of end in turn. Rates are from harmonic transition-state theory with quantum modes and no thermal expansion, times Skodje and Truhlar's tunnelling factor for a parabolic barrier. A prefactor is one saddle's rate divided by exp(−barrier/kT), so it includes the zero-point energy, which the barrier leaves out. Every method's rate has r²SCAN's prefactor, in which any other mode within 15 cm⁻¹ of zero counts as 15. The modes are the whole cell's, at the lower cutoff. Structures and charges are r²SCAN's. In, Ga and Zn count as bonded to O within 2.65, 2.35 and 2.5 Å, and to H within 2.45, 2.2 and 2.25. A bond to O is broken or made if it passes that by 0.15 Å on both sides. Coordinates are in Å from the O, the vacant site, the H or the middle of two H.", "film's_making": "The film is modelled by 8 cubic, periodic and stoichiometric cells of 168 atoms, with no surface and no hydrogen of their own. A learned potential cooled each from a melt, at 10 K/ps from 1,900 to 700 K, in a swollen box that it then released, which left it less dense, with wider voids. r²SCAN relaxed the cells to zero pressure, though a cube keeps a shear stress of about 1 GPa, and aged them: it put a vacancy (neutral, and +2) or a proton at each O, or a hydride beside each metal atom, relaxed, undid that and relaxed again, and kept any form that was over 0.04 eV lower with no O–O or metal–metal bond. A wider search can still find lower ones. A sputtered or ALD film isn't made so, and its structure may differ.", "known_errors": "At 34 sites r²SCAN's search was repeated with twice the effort and another seed. Of their 50 lowest barriers, 37 stayed within 0.05 eV. The rest moved by a median of 24%, and three several-fold, mostly as the defect began in another form. At the full cutoff and with opposite finite differences, 12 hops' r²SCAN prefactors moved by 0.08 of a decade (root mean square; 20%), but the harmonic approximation itself wasn't tested. Converged again in cells eight times as large, in r²SCAN at the lower cutoff, 61 barriers moved by 0.10 eV (root mean square; 12% of their mean), and most where the defect rearranges the film widely. Nine more had saddles whose filled level lay over r²SCAN's conduction edge or within 0.3 eV of it, and at least four of those ionised. Even with their electrons kept at the defect, the nine fell by 25% on average (17% in HSE06 at those structures), and two by over 75%. At the same structures, 31 r²SCAN barriers differed in VASP by 0.05 eV (root mean square; 6%). Against the RPA at the same structures, 36 barriers of defects with H were on average 12% lower in r²SCAN, and 7 to 8% in HSE06 and DD-PBE0, while HISS's scattered by 12%. For 24 of bare vacancies, the root mean square difference was 5% in HSE06 and DD-PBE0, 10% in r²SCAN and 14% in HISS.", "lab_check": "We found no measured barrier or rate that is known to be this defect's, so these values are unchecked. Models of films' anneals and transistors' drift that were built on like calculations have missed their tests against measurements.", "cell": {"atoms": "In24 Ga24 Zn24 O96", "side_Å": 13.11, "film's_density_g/cm³": 5.53}, "site": "cell 1, site 110 (GaZn2), an O that was chosen at random, apart from its cell's others", "charges": [{"charge": "+1", "start": {"vacant_O_site_in_the_perfect_film": {"its_metals_(and_how_many_O_each_has)": "Ga at 1.80 Å (4 O), Zn at 1.87 Å (4 O), Zn at 1.97 Å (4 O)", "Bader_charge_e": -1.31, "electron's_potential_energy_over_the_mean_at_O_eV": 0.25}, "hydrogen_is": "H on metal", "hydrogen": [{"nearest_O_Å": 2.592, "its_metals": "Ga at 1.63 Å (3 O), Zn at 1.79 Å (4 O)", "Bader_charge_e": -0.43}]}, "search": "49 relaxations at neighbouring places, 42 NEBs and 56 saddles", "ionising": "It can give electrons to the conduction band, as it becomes a hydroxyl. In r²SCAN the lowest such way found has its top 1.99 eV over the start. That is only an upper bound, and has no rate, since the band lies well over its true edge at this k-point.", "hops": [{"hop": "H moves among the metals", "saddles_on_the_way": 2, "H_moves_Å": [2.51], "film's_change": {"furthest_move": "O by 1.98 Å", "move_over_0.5_Å": "4 O, 1 Zn and 2 Ga", "bonds_broken": "2 In–O, 1 Ga–O and 4 Zn–O", "bonds_made": "3 In–O, 2 Ga–O and 2 Zn–O"}, "saddle": {"its_unstable_mode_moves_most": "H", "hydrogen": [{"nearest_O_Å": 2.537, "its_metals": "Zn at 1.60 Å (3 O)", "Bader_charge_e": -0.42}], "atoms_within_3.5_Å_of_the_moving_H_xyz": "H 0.00 0.00 0.00; Zn 0.25 1.18 1.05; In 0.64 -2.33 0.67; O -1.31 -1.83 1.17; Ga -1.32 0.99 -2.04; O 2.19 1.44 0.45; O -2.52 0.86 -0.62; O 0.39 1.74 -2.11; Zn -2.69 -0.80 0.36; O -0.08 0.41 2.89; O -1.24 -0.69 -2.85; Ga -1.48 -0.82 2.70; O 0.34 -2.87 -1.41; In 3.17 -0.11 -0.66; Zn 1.53 2.76 -0.90; O 2.66 -2.11 0.01; Zn -1.46 -2.42 -1.93; O 2.30 -0.47 -2.49; O -0.31 2.99 1.77", "imaginary_wavenumber_cm⁻¹": 110}, "end": {"hydrogen_is": "H on metal", "hydrogen": [{"nearest_O_Å": 2.446, "its_metals": "Zn at 1.75 Å (4 O), In at 1.94 Å (5 O)", "Bader_charge_e": -0.47}]}, "end_over_the_start_eV": {"r²SCAN": 0.88, "HSE06": 0.89, "DD-PBE0": 0.91, "HISS": 1.02, "HSE06, relaxed": 0.84}, "barrier_eV": {"r²SCAN": 1.09, "HSE06": 1.12, "DD-PBE0": 1.15, "HISS": 1.23, "HSE06, relaxed": 1.1}, "barrier's_range_across_methods": {"eV": 0.14, "percent_of_their_mean": 12}, "repeats": [{"method": "Exact exchange with RPA correlation in our DFT code, on r²SCAN's orbitals, with a screening cutoff of 200 eV and at the same k-point and structures. The program warns of so coarse a mesh, but in one InGaZnO₄ cell a 2×2×2 one moved a level and two barriers by under 0.01 eV (about 1% of a barrier).", "barrier_eV": 1.2}], "zero-point_change_eV": -0.04, "rates": {"100 °C": {"prefactor_THz": 110.0, "log10_of_the_rate_per_second": {"r²SCAN": -0.7, "HSE06": -1.1, "DD-PBE0": -1.4, "HISS": -2.6, "HSE06, relaxed": -0.8}, "range_in_decades": 1.9, "H's_rate_over_D's": 1.2}, "250 °C": {"prefactor_THz": 100.0, "log10_of_the_rate_per_second": {"r²SCAN": 3.5, "HSE06": 3.2, "DD-PBE0": 3.0, "HISS": 2.1, "HSE06, relaxed": 3.4}, "range_in_decades": 1.3, "H's_rate_over_D's": 1.2}, "400 °C": {"prefactor_THz": 96.0, "log10_of_the_rate_per_second": {"r²SCAN": 5.8, "HSE06": 5.6, "DD-PBE0": 5.4, "HISS": 4.8, "HSE06, relaxed": 5.7}, "range_in_decades": 1.0, "H's_rate_over_D's": 1.1}}}, {"hop": "from H on metal to a hydroxyl", "saddles_on_the_way": 2, "H_moves_Å": [1.76], "film's_change": {"furthest_move": "Ga by 0.94 Å", "move_over_0.5_Å": "1 Ga and 2 O", "bonds_broken": "1 Ga–O and 2 Zn–O", "bonds_made": "1 In–O and 1 Ga–O"}, "saddle": {"its_unstable_mode_moves_most": "H", "hydrogen": [{"nearest_O_Å": 1.378, "next_O_Å": 2.63, "between_those_O_Å": 3.22, "nearest_O's_metals": "Zn at 1.92 Å (4 O), Zn at 1.96 Å (4 O), In at 2.21 Å (6 O)", "its_metals": "Ga at 1.72 Å (3 O)", "Bader_charge_e": 0.04}], "atoms_within_3.5_Å_of_the_moving_H_xyz": "H 0.00 0.00 0.00; O -1.33 -0.35 0.16; Ga 1.12 0.13 -1.30; Zn -0.69 -1.85 1.25; Zn -1.98 0.85 1.50; O 0.00 1.18 -2.35; Zn 2.12 0.13 1.57; O 1.34 -1.85 1.54; Zn -1.81 1.51 -1.66; O 1.04 -1.57 -2.21; O -1.82 2.39 0.07; O -0.95 -3.00 -0.23; In -2.45 -1.67 -1.21; O 2.81 0.88 -1.61; O -0.88 -1.06 3.08", "imaginary_wavenumber_cm⁻¹": 1197}, "end": {"hydrogen_is": "a hydroxyl", "hydrogen": [{"nearest_O_Å": 0.984, "next_O_Å": 2.56, "between_those_O_Å": 3.23, "nearest_O's_metals": "Zn at 1.95 Å (4 O), Zn at 2.02 Å (4 O), In at 2.29 Å (6 O)", "Bader_charge_e": 0.52}], "trapped_electrons": {"of_the_highest_filled_level": "Ga with 3 O has 22% (and gains 0.77 e), Zn with 4 O has 16% (and gains 0.33 e)", "closest_of_those_metals": "Ga–Zn at 2.65 Å, against 3.35 in the perfect film"}}, "end_over_the_start_eV": {"r²SCAN": 0.67, "HSE06": 0.68, "DD-PBE0": 0.75, "HISS": 0.96, "HSE06, relaxed": 0.66}, "barrier_eV": {"r²SCAN": 1.23, "HSE06": 1.28, "DD-PBE0": 1.35, "HISS": 1.54, "HSE06, relaxed": 1.26}, "barrier's_range_across_methods": {"eV": 0.32, "percent_of_their_mean": 24}, "zero-point_change_eV": -0.09, "rates": {"100 °C": {"prefactor_THz": 650.0, "log10_of_the_rate_per_second": {"r²SCAN": -1.8, "HSE06": -2.5, "DD-PBE0": -3.5, "HISS": -6.0, "HSE06, relaxed": -2.2}, "range_in_decades": 4.3, "H's_rate_over_D's": 3.4}, "250 °C": {"prefactor_THz": 230.0, "log10_of_the_rate_per_second": {"r²SCAN": 2.5, "HSE06": 2.0, "DD-PBE0": 1.3, "HISS": -0.5, "HSE06, relaxed": 2.2}, "range_in_decades": 3.0, "H's_rate_over_D's": 2.1}, "400 °C": {"prefactor_THz": 160.0, "log10_of_the_rate_per_second": {"r²SCAN": 5.0, "HSE06": 4.6, "DD-PBE0": 4.1, "HISS": 2.6, "HSE06, relaxed": 4.8}, "range_in_decades": 2.4, "H's_rate_over_D's": 1.8}}}, {"hop": "H moves among the metals", "saddles_on_the_way": 5, "H_moves_Å": [3.56], "film's_change": {"furthest_move": "O by 2.10 Å", "move_over_0.5_Å": "2 O, 2 Zn, 1 Ga and 1 In", "bonds_broken": "4 In–O, 1 Ga–O and 4 Zn–O", "bonds_made": "3 In–O, 2 Ga–O and 4 Zn–O"}, "saddle": {"its_unstable_mode_moves_most": "H", "hydrogen": [{"nearest_O_Å": 2.35, "its_metals": "Ga at 1.87 Å (4 O), Zn at 1.93 Å (4 O)", "Bader_charge_e": -0.5}], "atoms_within_3.5_Å_of_the_moving_H_xyz": "H 0.00 0.00 0.00; Ga -1.47 1.14 0.23; Zn -0.72 -1.22 1.31; O -0.31 1.57 1.72; O -2.30 -0.62 0.17; Ga 1.49 0.78 1.79; O 2.59 0.71 0.31; O 0.07 -2.80 0.50; Zn 2.02 1.55 -1.37; O 1.25 -0.93 2.49; O -1.53 2.24 -1.24; O -0.62 -1.87 -2.31; Ga 0.57 -2.75 -1.28; Zn -2.38 -1.31 -1.58; O 2.28 -2.05 -1.32; O 1.09 3.23 -0.45; Zn 3.28 -1.12 0.09", "imaginary_wavenumber_cm⁻¹": 89}, "end": {"hydrogen_is": "H on metal", "hydrogen": [{"nearest_O_Å": 2.573, "its_metals": "Ga at 1.62 Å (4 O)", "Bader_charge_e": -0.43}]}, "end_over_the_start_eV": {"r²SCAN": 0.89, "HSE06": 0.84, "DD-PBE0": 0.85, "HISS": 0.88, "HSE06, relaxed": 0.82}, "barrier_eV": {"r²SCAN": 1.39, "HSE06": 1.28, "DD-PBE0": 1.3, "HISS": 1.38, "HSE06, relaxed": 1.27}, "barrier's_range_across_methods": {"eV": 0.12, "percent_of_their_mean": 9}, "zero-point_change_eV": -0.04, "other_saddles_that_slow_it": [{"over_r²SCAN's_highest_eV": {"r²SCAN": -0.14, "HSE06": -0.15, "DD-PBE0": -0.15, "HISS": -0.19}, "imaginary_wavenumber_cm⁻¹": 79, "zero-point_change_eV": 0.01, "prefactor_THz": {"100 °C": 8.5, "250 °C": 9.6, "400 °C": 10.0}}], "rates": {"100 °C": {"prefactor_THz": 47.0, "log10_of_the_rate_per_second": {"r²SCAN": -5.1, "HSE06": -3.7, "DD-PBE0": -3.9, "HISS": -5.0, "HSE06, relaxed": -3.5}, "range_in_decades": 1.6, "H's_rate_over_D's": 1.3}, "250 °C": {"prefactor_THz": 40.0, "log10_of_the_rate_per_second": {"r²SCAN": 0.2, "HSE06": 1.2, "DD-PBE0": 1.0, "HISS": 0.2, "HSE06, relaxed": 1.3}, "range_in_decades": 1.1, "H's_rate_over_D's": 1.2}, "400 °C": {"prefactor_THz": 36.0, "log10_of_the_rate_per_second": {"r²SCAN": 3.1, "HSE06": 3.8, "DD-PBE0": 3.7, "HISS": 3.1, "HSE06, relaxed": 4.0}, "range_in_decades": 0.9, "H's_rate_over_D's": 1.1}}, "notes": ["Its rates, and H's over D's (in r²SCAN), count the other saddle given too, while the barrier and the prefactor beside them are those of r²SCAN's highest alone. A height over it is from single points at both saddles, as the search left them, with spin tested only at a narrow gap. Relaxed HSE06 takes HSE06's."]}]}], "note_on_the_runs": "A run of rough relaxations has up to four, with the time of all and the steps of the longest.", "run_times": ["rough r²SCAN relaxations of a search, in our DFT code, 15 runs (168 atoms): 301 to 625 s each on 8 vCPUs (AMD EPYC).", "rough r²SCAN bands, with their saddles and descents, in our DFT code, 42 runs (168 atoms): 335 to 2,932 s each on 8 vCPUs (AMD EPYC).", "r²SCAN saddle search and single point, in our DFT code, 4 runs (168 atoms): 327 to 372 s each on 8 vCPUs (AMD EPYC).", "single points in HSE06, DD-PBE0, HISS, with the search for lower states, in our DFT code, 6 runs (168 atoms): 41 to 51 s each on one H200.", "HSE06 saddle search and single point, in our DFT code, 3 runs (168 atoms): 31 to 46 s each on one H200.", "r²SCAN relaxation and single point, in our DFT code, 3 runs (168 atoms): 236 to 313 s each on 8 vCPUs (AMD EPYC).", "HSE06 relaxation and single point, in our DFT code, 3 runs (168 atoms): 23 to 31 s each on one H200.", "the whole cell's rough r²SCAN force constants, by finite differences, in our DFT code, 4 runs (168 atoms): 170 to 200 s each on one H200.", "single point with r²SCAN, then the RPA, in our DFT code, 2 runs (168 atoms): 96 to 99 s each on one H200.", "the whole cell's rough r²SCAN force constants, by finite differences, in our DFT code (168 atoms): 227 s on one H100.", "single points in r²SCAN, HSE06, DD-PBE0, HISS, with the search for lower states, in our DFT code, 2 runs (168 atoms): 44 to 46 s each on one H100."]}